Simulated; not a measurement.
{"formula": "Ba3GdTiS6", "space_group": "R-3c", "property": "Bader charges", "method": {"name": "r²SCAN+rVV10, with Bader's analysis of the density", "program": "our DFT code", "known_error": "In our tests on over 100 crystals, our DFT code's and VASP's mean charges of an element differed by 0.01 e in the median, and by about 0.3 e at most, in perchlorates, where our DFT code's match a calculation with all the electrons."}, "notes": ["A Bader charge is not an oxidation state: in a salt it's usually smaller, and in an alloy it also counts how the atoms share the space.", "Our own script averages the atoms' charges, and gives any maximum of the density on a bond between two like atoms of a non-metal or metalloid to those atoms.", "The remaining notes are on the crystal's structure and ground state.", "Without a U, the gap in r²SCAN+rVV10 of a compound with moments on an open d shell can be several times too narrow.", "r²SCAN+rVV10 can choose the wrong magnetic order, or give one to a crystal that really has none."], "caution": "The crystal's structure or ground state is in some doubt; see the notes after the results.", "values": {"mean_charges_e": {"Ba": 1.48, "Gd": 1.85, "Ti": 1.73, "S": -1.34}, "mean_basin_volumes_Å3": {"Ba": 26.1, "Gd": 17.7, "Ti": 9.8, "S": 29.7}}, "structure": {"cell": {"a": 12.049, "c": 13.559}, "sites": [["Ba", "18e", 0.3747, 0, 0.25], ["Gd", "6a", 0, 0, 0.25], ["Ti", "6b", 0, 0, 0], ["S", "36f", 0.0248, 0.1787, 0.3889]], "relaxed_in": "r²SCAN+rVV10", "starting_structure": "a guess, made by putting other elements into another crystal's structure, and relaxing or resizing it with learned potentials"}, "ground_state": {"method": "r²SCAN+rVV10", "program": "our DFT code", "energy_above_hull_meV_per_atom": 0, "magnetic_order": "antiferromagnetic", "kind_of_order_is_decided_in_this_method": false}, "notes_on_the_results": {"notes": ["The remaining notes are on the crystal's structure and ground state.", "The magnetic order is undecided, since the lowest states are too close to rank with confidence."]}, "run_times": {"this_property": ["Our DFT code, r²SCAN+rVV10 single point with Bader charges (22 atoms, 108 k-points, spin-polarised): 4.1 min on 16 vCPUs (Intel Xeon)."]}}